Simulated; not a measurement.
{"formula": "PbTc2O6", "space_group": "R-3m", "property": "Bader charges", "method": {"name": "r²SCAN, with Bader's analysis of the density", "program": "our DFT code", "known_error": "In our tests on over 100 crystals, our DFT code's and VASP's mean charges of an element differed by 0.01 e in the median, and by about 0.3 e at most, in perchlorates, where our DFT code's match a calculation with all the electrons."}, "notes": ["Sites are numbered by element in the order of the structure's list, and are given only where an element's atoms differ by 0.05 e or more.", "A Bader charge is not an oxidation state: in a salt it's usually smaller, and in an alloy it also counts how the atoms share the space.", "Our own script averages the atoms' charges, and gives any maximum of the density on a bond between two like atoms of a non-metal or metalloid to those atoms.", "Electrons between the atoms, as in an electride, count as an atom's unless the density has a maximum there.", "The values leave out spin–orbit coupling.", "The remaining notes are on the crystal's structure and ground state.", "Without a U, r²SCAN can turn an insulating oxide or halide with moments into a metal.", "r²SCAN can give a metal moments that are too large, or that the real one lacks, and can choose the wrong order."], "values": {"mean_charges_e": {"Pb": 1.48, "Tc": 2.37, "O": -1.04}, "charges_of_unlike_sites_e": {"Pb1": 1.54, "Pb2": 1.45, "O1": -0.98, "O2": -1.14, "O3": -0.99}, "mean_basin_volumes_Å3": {"Pb": 22.3, "Tc": 9.6, "O": 12.2}}, "structure": {"cell": {"a": 10.37, "c": 11.059}, "sites": [["Pb", "3a", 0, 0, 0], ["Pb", "6c", 0, 0, 0.3293], ["Tc", "18g", 0.3495, 0, 0.5], ["O", "18f", 0.2908, 0, 0], ["O", "18h", 0.0954, 0.9046, 0.811], ["O", "18h", 0.1511, 0.8489, 0.4747]], "relaxed_in": "r²SCAN", "starting_structure": "a guess, made by putting other elements into another crystal's structure, and relaxing or resizing it with learned potentials"}, "ground_state": {"method": "r²SCAN", "program": "our DFT code", "energy_above_hull_meV_per_atom": 10, "magnetic_order": "antiferromagnetic"}, "run_times": {"this_property": ["Our DFT code, r²SCAN single point with Bader charges (27 atoms, 275 k-points, spin-polarised): 1.9 min on 16 vCPUs (Intel Xeon)."]}}